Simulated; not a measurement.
{"series": "Thermal ALD on Ru(10-11) with H2", "what_changes": "the metal's precursor", "about": "These values are gathered from the members' own records, and the series may have further members that aren't given here. A pair of members is compared in the methods that have both. The methods disagree on it if two put it in opposite orders, each by more than any stated margin, and it's otherwise too close to tell if one is within that margin. Signs are counted likewise. A percentage is null where the mean size is within the margin. Agreement between methods doesn't show that they're right.", "quantities": [{"quantity": "the lowest temperature at which the film grows, limited or not, in K", "methods_and_checks": ["Our own mean-field simulations of thermal ALD on one face of the film, every 25 °C from 50 to 650 °C, with rate constants from plane-wave DFT: rev-vdW-DF2's structures and vibrations, and each functional's single points. Doses are 10 Pa of the precursor for 2 s and 100 Pa of each co-reactant for 10 s. optB88-vdW is close kin to rev-vdW-DF2, and RPBE has no dispersion, which can give a molecule a false barrier to landing. The model has only the film's own surface and buries free carbon only where a quantity says so, so it can miss the decomposition that ends a real window. It assumes that by-products never return, so that an uphill cycle can run, that a dose of Si or B limits itself, and that just one layer of a compound film can react in a cycle, and mixes freely. It also assumes that H and a co-reactant's own species don't crowd the precursor's, though in DFT's layers they do. Many windows rest on that, so a note gives rev-vdW-DF2's value with shared crowding where it differs. Each cycle has its own list of steps, whose choice can change a carbon-bearing precursor's growth hundreds of times, and decide whether there is any. A full layer can jam, since a step's products need their whole size in it, which can give a false lack of growth. Growth can be very sensitive to those sizes: making one residue 7% smaller cut one cycle's a hundredfold, and giving fragments that differ only in H their own sizes, in place of one, moved some onsets by over 200 K, in several functionals alike. Growth counts as the film's where it's near its composition, the precursor doesn't go on depositing with its residues, and no one foreign solid stays favoured, with over one atom a nm² of its foreign elements on the face, through all the doses (in unlimited growth, the precursor's) of the last cycle, or of most of the last ones where they swing. One usually is after some dose, so a real film may be impure. Growth doesn't count as self-limited where a longer dose of the precursor, or of a co-reactant with Al or Zn, was found to raise the deposit steeply, to several layers. All four functionals put every checked deposition from a halide, a carbonyl or RuO4 too far uphill, by about half of its enthalpy's mean size, so a lack of growth, or etching, may be false even where they agree. This model missed our pass mark against published processes (70% of each outcome right, and temperatures within 50 K, better than guessing their median and 75% in order). So did an earlier version, whose cases guided its changes. It ran at its own doses, on flat faces, and is fitted to no case, but wasn't built blind to any. Growth counted, self-limited or not, at any temperature that the paper tried, unless one foreign solid stayed favoured. The figures are rev-vdW-DF2's. Its new cases are too few for a pass. Of 6 processes that grew the metal, it grew it in 3, but all of those are just old cases with one more dose. In 6 that grew an oxide or a nitride, it grew no metal, but nothing else either. For 7 precursors, its temperatures of decomposition were a mean 219 K from the published ones (42% of the absolute temperature; +162 K with its sign), or 120 K (23%; +40 K) if their carbon can become graphite, against 85 K for guessing their median. Many of the published ones are only upper bounds, and one is disputed. On the old cases, which are no test of the changes, it grew the metal in 19 of the 24 that did (RPBE in 4, and rev-vdW-DF2 in 2 if every adsorbate crowds every other), and wrongly in 3 of the 11 that didn't. It was off by 78 K (16%; +58 K) in 18 lowest reported temperatures of growth, against 47 K for guessing, and by 267 K (50%; +255 K) in 8 of decomposition, or 126 K (24%; +37 K) with graphite, against 86 K. Temperatures outside 50 to 650 °C count as those ends, and without graphite 9 of the 15 precursors didn't decompose below 650 °C. Most of the processes that grew the metal burn the ligands of Ru, Rh or Ir, and none confirms the model's growth from a chloride, or of a silicide or an aluminide. The model also missed our pass mark on published processes for Co, Cu, Ni, Pt, W and four nitrides, with no silicide or aluminide among them. They were listed beforehand, but the model was then changed after runs on closely related cycles, and a few weren't calculated. In rev-vdW-DF2 it grew the metal in 13 of 15 that did (7 if every adsorbate crowds every other, and 4 in RPBE), though two of those were only a Cu precursor's own decomposition. The count stayed at 13 until more of nitrogen's steps were added, which made it 14, but that came after these results had been seen, so the gain is no test. It grew the metal in just 2 of 12 more that had been set aside as poorer tests. It grew a conducting nitride in 2 of 10 that did, and only from 450 °C. Of 28 that gave an oxide, another nitride or nothing, it wrongly grew the conductor in 11 (4 with that crowding), and nothing in 14. With O₂ or O₃ as the only co-reactant, all 12 processes of Co, Cu, Ni and W really gave oxides, but it gave the metal in 7. It was off by a mean 122 K (23% of the absolute temperature; +89 K with its sign) in 11 lowest reported temperatures of growth, most of all on the nitrides, against 79 K for guessing their median. In 11 temperatures of decomposition, many only bounds and none on Cu or Ni, it was off by 264 K (51%; +264 K), or 135 K (26%; +84 K) with graphite, against 66 K. Those figures count as 650 °C the 2 that didn't grow below that, and the 7 that didn't decompose (1 with graphite)."], "members": [{"member": "Ru(C2H5)Cp(CO)2", "note": "None up to 923 K in rev-vdW-DF2, r²SCAN+rVV10, optB88-vdW and RPBE. The cycles already deposit from 898 K in rev-vdW-DF2 (solid C), 873 K in r²SCAN+rVV10 (solid C) and 848 K in optB88-vdW (solid C), and only the favouring of that solid keeps this from counting. How much of it would form wasn't calculated. The precursor's carbon has no sink in the model's main runs, so any that stays shuts the face, and limits the growth by assumption. A lack of deposition by the precursor alone, or a window's upper end, is therefore no sign that it's stable. In the other limit, if its carbon can also become graphite with no barrier, which may be too easy, the precursor alone first goes on depositing at 325 °C in rev-vdW-DF2. Only bare C atoms and chains become graphite, so any other fragments can jam the face, and delay that by over 100 K."}, {"member": "Ru(C6H6)(chd)", "note": "None up to 923 K in rev-vdW-DF2, optB88-vdW and RPBE. Perhaps lower in r²SCAN+rVV10. With shared crowding, 323 K. The cycles already deposit from 323 K in rev-vdW-DF2 (solid C) and 898 K in optB88-vdW (solid C), and only the favouring of that solid keeps this from counting. How much of it would form wasn't calculated. The precursor's carbon has no sink in the model's main runs, so any that stays shuts the face, and limits the growth by assumption. A lack of deposition by the precursor alone, or a window's upper end, is therefore no sign that it's stable. In the other limit, if its carbon can also become graphite with no barrier, which may be too easy, the precursor alone first goes on depositing at 325 °C in rev-vdW-DF2. Only bare C atoms and chains become graphite, so any other fragments can jam the face, and delay that by over 100 K. Growth counts as self-limited at 650 °C in rev-vdW-DF2; 575 to 650 °C in r²SCAN+rVV10, though it's unlimited at a lower temperature. Only thresholds tell the two apart, so it may still rise in step with the dose. ", "r²SCAN+rVV10": 323.0}, {"member": "Ru(CH2CHCHCH2)(PhEt)", "note": "None up to 923 K in rev-vdW-DF2, r²SCAN+rVV10, optB88-vdW and RPBE. The cycles already deposit from 848 K in rev-vdW-DF2 (solid C), 798 K in r²SCAN+rVV10 (solid C) and 798 K in optB88-vdW (solid C), and only the favouring of that solid keeps this from counting. How much of it would form wasn't calculated. As the precursor lands, a ligand already lets go of much of its hold on the metal, so its binding includes that, and its first barriers aren't those of the whole molecule. Whether a search finds such a form is partly chance, and can make similar precursors' binding differ by over 2 eV. The precursor's carbon has no sink in the model's main runs, so any that stays shuts the face, and limits the growth by assumption. A lack of deposition by the precursor alone, or a window's upper end, is therefore no sign that it's stable. In the other limit, if its carbon can also become graphite with no barrier, which may be too easy, the precursor alone first goes on depositing at 400 °C in rev-vdW-DF2. Only bare C atoms and chains become graphite, so any other fragments can jam the face, and delay that by over 100 K."}, {"member": "Ru(EtCp)(dmpd)", "note": "None up to 923 K in rev-vdW-DF2, r²SCAN+rVV10, optB88-vdW and RPBE. The precursor's carbon has no sink in the model's main runs, so any that stays shuts the face, and limits the growth by assumption. A lack of deposition by the precursor alone, or a window's upper end, is therefore no sign that it's stable. In the other limit, if its carbon can also become graphite with no barrier, which may be too easy, the precursor alone first goes on depositing at 300 °C in rev-vdW-DF2. Only bare C atoms and chains become graphite, so any other fragments can jam the face, and delay that by over 100 K."}, {"member": "Ru(EtCp)2", "note": "None up to 923 K in rev-vdW-DF2, r²SCAN+rVV10, optB88-vdW and RPBE. The precursor's carbon has no sink in the model's main runs, so any that stays shuts the face, and limits the growth by assumption. A lack of deposition by the precursor alone, or a window's upper end, is therefore no sign that it's stable. In the other limit, if its carbon can also become graphite with no barrier, which may be too easy, the precursor alone first goes on depositing at 325 °C in rev-vdW-DF2. Only bare C atoms and chains become graphite, so any other fragments can jam the face, and delay that by over 100 K."}, {"member": "Ru(Me-amd)2(CO)2", "note": "None up to 923 K in rev-vdW-DF2, r²SCAN+rVV10, optB88-vdW and RPBE. The cycles already deposit from 423 K in rev-vdW-DF2 (solid C), 448 K in r²SCAN+rVV10 (solid C) and 448 K in optB88-vdW (solid C), and only the favouring of that solid keeps this from counting. How much of it would form wasn't calculated. As the precursor lands, a ligand already lets go of much of its hold on the metal, so its binding includes that, and its first barriers aren't those of the whole molecule. Whether a search finds such a form is partly chance, and can make similar precursors' binding differ by over 2 eV. The precursor's carbon has no sink in the model's main runs, so any that stays shuts the face, and limits the growth by assumption. A lack of deposition by the precursor alone, or a window's upper end, is therefore no sign that it's stable. In the other limit, if its carbon can also become graphite with no barrier, which may be too easy, the precursor alone first goes on depositing at 125 °C in rev-vdW-DF2. Only bare C atoms and chains become graphite, so any other fragments can jam the face, and delay that by over 100 K."}, {"member": "Ru(PhEt)(chd)", "note": "None up to 923 K in rev-vdW-DF2, r²SCAN+rVV10, optB88-vdW and RPBE. How much of it would form wasn't calculated. The precursor's carbon has no sink in the model's main runs, so any that stays shuts the face, and limits the growth by assumption. A lack of deposition by the precursor alone, or a window's upper end, is therefore no sign that it's stable. In the other limit, if its carbon can also become graphite with no barrier, which may be too easy, the precursor alone first goes on depositing at 350 °C in rev-vdW-DF2. Only bare C atoms and chains become graphite, so any other fragments can jam the face, and delay that by over 100 K."}, {"member": "Ru(acac)2(CO)2", "note": "None up to 923 K in rev-vdW-DF2, r²SCAN+rVV10, optB88-vdW and RPBE. How much of it would form wasn't calculated. As the precursor lands, a ligand already lets go of much of its hold on the metal, so its binding includes that, and its first barriers aren't those of the whole molecule. Whether a search finds such a form is partly chance, and can make similar precursors' binding differ by over 2 eV. The precursor's carbon has no sink in the model's main runs, so any that stays shuts the face, and limits the growth by assumption. A lack of deposition by the precursor alone, or a window's upper end, is therefore no sign that it's stable. In the other limit, if its carbon can also become graphite with no barrier, which may be too easy, the precursor alone first goes on depositing at 150 °C in rev-vdW-DF2. Only bare C atoms and chains become graphite, so any other fragments can jam the face, and delay that by over 100 K."}, {"member": "Ru(acac)3", "note": "None up to 923 K in rev-vdW-DF2, r²SCAN+rVV10, optB88-vdW and RPBE. How much of it would form wasn't calculated. As the precursor lands, a ligand already lets go of much of its hold on the metal, so its binding includes that, and its first barriers aren't those of the whole molecule. Whether a search finds such a form is partly chance, and can make similar precursors' binding differ by over 2 eV. The precursor's carbon has no sink in the model's main runs, so any that stays shuts the face, and limits the growth by assumption. A lack of deposition by the precursor alone, or a window's upper end, is therefore no sign that it's stable. In the other limit, if its carbon can also become graphite with no barrier, which may be too easy, the precursor alone first goes on depositing at 175 °C in rev-vdW-DF2. Only bare C atoms and chains become graphite, so any other fragments can jam the face, and delay that by over 100 K."}, {"member": "Ru(chd)(CO)3", "note": "None up to 923 K in rev-vdW-DF2 and r²SCAN+rVV10. Perhaps lower in RPBE. The cycles already deposit from 348 K in rev-vdW-DF2 (solid C) and 373 K in r²SCAN+rVV10 (solid C), and only the favouring of that solid keeps this from counting. How much of it would form wasn't calculated. As the precursor lands, a ligand already lets go of much of its hold on the metal, so its binding includes that, and its first barriers aren't those of the whole molecule. Whether a search finds such a form is partly chance, and can make similar precursors' binding differ by over 2 eV. The precursor's carbon has no sink in the model's main runs, so any that stays shuts the face, and limits the growth by assumption. A lack of deposition by the precursor alone, or a window's upper end, is therefore no sign that it's stable. In the other limit, if its carbon can also become graphite with no barrier, which may be too easy, the precursor alone first goes on depositing at 75 °C in rev-vdW-DF2. Only bare C atoms and chains become graphite, so any other fragments can jam the face, and delay that by over 100 K. Growth counts as self-limited at 250 to 275 and 375 to 650 °C in RPBE, though it's unlimited at a lower temperature. Only thresholds tell the two apart, so it may still rise in step with the dose. ", "optB88-vdW": 348.0, "RPBE": 323.0}, {"member": "Ru(cymene)(chd)", "note": "None up to 923 K in rev-vdW-DF2, r²SCAN+rVV10, optB88-vdW and RPBE. The cycles already deposit from 923 K in rev-vdW-DF2 (solid C) and 673 K in r²SCAN+rVV10 (solid C), and only the favouring of that solid keeps this from counting. How much of it would form wasn't calculated. The precursor's carbon has no sink in the model's main runs, so any that stays shuts the face, and limits the growth by assumption. A lack of deposition by the precursor alone, or a window's upper end, is therefore no sign that it's stable. In the other limit, if its carbon can also become graphite with no barrier, which may be too easy, the precursor alone first goes on depositing at 300 °C in rev-vdW-DF2. Only bare C atoms and chains become graphite, so any other fragments can jam the face, and delay that by over 100 K."}, {"member": "Ru(dmbd)(CO)3", "note": "None up to 923 K in rev-vdW-DF2, r²SCAN+rVV10, optB88-vdW and RPBE. How much of it would form wasn't calculated. As the precursor lands, a ligand already lets go of much of its hold on the metal, so its binding includes that, and its first barriers aren't those of the whole molecule. Whether a search finds such a form is partly chance, and can make similar precursors' binding differ by over 2 eV. The precursor's carbon has no sink in the model's main runs, so any that stays shuts the face, and limits the growth by assumption. A lack of deposition by the precursor alone, or a window's upper end, is therefore no sign that it's stable. In the other limit, if its carbon can also become graphite with no barrier, which may be too easy, the precursor alone first goes on depositing at 275 °C in rev-vdW-DF2. Only bare C atoms and chains become graphite, so any other fragments can jam the face, and delay that by over 100 K."}, {"member": "Ru(dmpd)2", "note": "None up to 923 K in rev-vdW-DF2, r²SCAN+rVV10, optB88-vdW and RPBE. How much of it would form wasn't calculated. The precursor's carbon has no sink in the model's main runs, so any that stays shuts the face, and limits the growth by assumption. A lack of deposition by the precursor alone, or a window's upper end, is therefore no sign that it's stable. In the other limit, if its carbon can also become graphite with no barrier, which may be too easy, the precursor alone first goes on depositing at 125 °C in rev-vdW-DF2. Only bare C atoms and chains become graphite, so any other fragments can jam the face, and delay that by over 100 K."}, {"member": "Ru(tmm)(CO)3", "note": "None up to 923 K in rev-vdW-DF2, r²SCAN+rVV10, optB88-vdW and RPBE. How much of it would form wasn't calculated. The precursor's carbon has no sink in the model's main runs, so any that stays shuts the face, and limits the growth by assumption. A lack of deposition by the precursor alone, or a window's upper end, is therefore no sign that it's stable. In the other limit, if its carbon can also become graphite with no barrier, which may be too easy, the precursor alone first goes on depositing at 275 °C in rev-vdW-DF2. Only bare C atoms and chains become graphite, so any other fragments can jam the face, and delay that by over 100 K."}, {"member": "RuCp2", "note": "None up to 923 K in rev-vdW-DF2, r²SCAN+rVV10, optB88-vdW and RPBE. The cycles already deposit from 923 K in rev-vdW-DF2 (solid C), 898 K in r²SCAN+rVV10 (solid C) and 873 K in optB88-vdW (solid C), and only the favouring of that solid keeps this from counting. How much of it would form wasn't calculated. The precursor's carbon has no sink in the model's main runs, so any that stays shuts the face, and limits the growth by assumption. A lack of deposition by the precursor alone, or a window's upper end, is therefore no sign that it's stable. In the other limit, if its carbon can also become graphite with no barrier, which may be too easy, the precursor alone first goes on depositing at 325 °C in rev-vdW-DF2. Only bare C atoms and chains become graphite, so any other fragments can jam the face, and delay that by over 100 K."}, {"member": "RuO4", "note": "With shared crowding, 473 K. At 275 °C rev-vdW-DF2 favours solid RuO2 after RuO4, by 0.45 eV an atom. The model keeps such atoms on top, for another dose to remove, so a real film may be less pure, or that solid. RuO3 leaves as fast as its vapour pressure in the model allows at 425 to 650 °C in rev-vdW-DF2; 625 to 650 °C in r²SCAN+rVV10; 450 to 650 °C in optB88-vdW. That rate is an upper bound, and the pressure can be several powers of ten off, so any etching, onset or end of growth there is unsure. Up to 400 °C the film is etched as RuO3 in only some functionals (350 to 400 °C in RPBE), so that may be their error. At 350 °C that gas's vapour pressure is about 1e-7 Pa in rev-vdW-DF2, 1e-13 Pa in r²SCAN+rVV10, 1e-8 Pa in optB88-vdW and 1e4 Pa in RPBE. In rev-vdW-DF2 at 50 to 125 °C the cycles leave over 1.5 units of adsorbed oxide on each nm². It's crowded by its footprint, a rough rule on which the growth can depend strongly.", "rev-vdW-DF2": 423.0, "r²SCAN+rVV10": 548.0, "optB88-vdW": 423.0, "RPBE": 348.0}]}, {"quantity": "the lowest temperature at which the precursor by itself goes on depositing its metal, or a carbide, nitride, oxide or phosphide of it, in K", "methods_and_checks": ["Our own mean-field simulations of thermal ALD on one face of the film, every 25 °C from 50 to 650 °C, with rate constants from plane-wave DFT: rev-vdW-DF2's structures and vibrations, and each functional's single points. Doses are 10 Pa of the precursor for 2 s and 100 Pa of each co-reactant for 10 s. optB88-vdW is close kin to rev-vdW-DF2, and RPBE has no dispersion, which can give a molecule a false barrier to landing. The model has only the film's own surface and buries free carbon only where a quantity says so, so it can miss the decomposition that ends a real window. It assumes that by-products never return, so that an uphill cycle can run, that a dose of Si or B limits itself, and that just one layer of a compound film can react in a cycle, and mixes freely. It also assumes that H and a co-reactant's own species don't crowd the precursor's, though in DFT's layers they do. Many windows rest on that, so a note gives rev-vdW-DF2's value with shared crowding where it differs. Each cycle has its own list of steps, whose choice can change a carbon-bearing precursor's growth hundreds of times, and decide whether there is any. A full layer can jam, since a step's products need their whole size in it, which can give a false lack of growth. Growth can be very sensitive to those sizes: making one residue 7% smaller cut one cycle's a hundredfold, and giving fragments that differ only in H their own sizes, in place of one, moved some onsets by over 200 K, in several functionals alike. Growth counts as the film's where it's near its composition, the precursor doesn't go on depositing with its residues, and no one foreign solid stays favoured, with over one atom a nm² of its foreign elements on the face, through all the doses (in unlimited growth, the precursor's) of the last cycle, or of most of the last ones where they swing. One usually is after some dose, so a real film may be impure. Growth doesn't count as self-limited where a longer dose of the precursor, or of a co-reactant with Al or Zn, was found to raise the deposit steeply, to several layers. All four functionals put every checked deposition from a halide, a carbonyl or RuO4 too far uphill, by about half of its enthalpy's mean size, so a lack of growth, or etching, may be false even where they agree. This model missed our pass mark against published processes (70% of each outcome right, and temperatures within 50 K, better than guessing their median and 75% in order). So did an earlier version, whose cases guided its changes. It ran at its own doses, on flat faces, and is fitted to no case, but wasn't built blind to any. Growth counted, self-limited or not, at any temperature that the paper tried, unless one foreign solid stayed favoured. The figures are rev-vdW-DF2's. Its new cases are too few for a pass. Of 6 processes that grew the metal, it grew it in 3, but all of those are just old cases with one more dose. In 6 that grew an oxide or a nitride, it grew no metal, but nothing else either. For 7 precursors, its temperatures of decomposition were a mean 219 K from the published ones (42% of the absolute temperature; +162 K with its sign), or 120 K (23%; +40 K) if their carbon can become graphite, against 85 K for guessing their median. Many of the published ones are only upper bounds, and one is disputed. On the old cases, which are no test of the changes, it grew the metal in 19 of the 24 that did (RPBE in 4, and rev-vdW-DF2 in 2 if every adsorbate crowds every other), and wrongly in 3 of the 11 that didn't. It was off by 78 K (16%; +58 K) in 18 lowest reported temperatures of growth, against 47 K for guessing, and by 267 K (50%; +255 K) in 8 of decomposition, or 126 K (24%; +37 K) with graphite, against 86 K. Temperatures outside 50 to 650 °C count as those ends, and without graphite 9 of the 15 precursors didn't decompose below 650 °C. Most of the processes that grew the metal burn the ligands of Ru, Rh or Ir, and none confirms the model's growth from a chloride, or of a silicide or an aluminide. The model also missed our pass mark on published processes for Co, Cu, Ni, Pt, W and four nitrides, with no silicide or aluminide among them. They were listed beforehand, but the model was then changed after runs on closely related cycles, and a few weren't calculated. In rev-vdW-DF2 it grew the metal in 13 of 15 that did (7 if every adsorbate crowds every other, and 4 in RPBE), though two of those were only a Cu precursor's own decomposition. The count stayed at 13 until more of nitrogen's steps were added, which made it 14, but that came after these results had been seen, so the gain is no test. It grew the metal in just 2 of 12 more that had been set aside as poorer tests. It grew a conducting nitride in 2 of 10 that did, and only from 450 °C. Of 28 that gave an oxide, another nitride or nothing, it wrongly grew the conductor in 11 (4 with that crowding), and nothing in 14. With O₂ or O₃ as the only co-reactant, all 12 processes of Co, Cu, Ni and W really gave oxides, but it gave the metal in 7. It was off by a mean 122 K (23% of the absolute temperature; +89 K with its sign) in 11 lowest reported temperatures of growth, most of all on the nitrides, against 79 K for guessing their median. In 11 temperatures of decomposition, many only bounds and none on Cu or Ni, it was off by 264 K (51%; +264 K), or 135 K (26%; +84 K) with graphite, against 66 K. Those figures count as 650 °C the 2 that didn't grow below that, and the 7 that didn't decompose (1 with graphite)."], "members": [{"member": "Ru(C2H5)Cp(CO)2", "note": "No temperature can be given in rev-vdW-DF2, r²SCAN+rVV10, optB88-vdW and RPBE. The precursor's carbon has no sink in the model's main runs, so any that stays shuts the face, and limits the growth by assumption. A lack of deposition by the precursor alone, or a window's upper end, is therefore no sign that it's stable. In the other limit, if its carbon can also become graphite with no barrier, which may be too easy, the precursor alone first goes on depositing at 325 °C in rev-vdW-DF2. Only bare C atoms and chains become graphite, so any other fragments can jam the face, and delay that by over 100 K."}, {"member": "Ru(C6H6)(chd)", "note": "No temperature can be given in rev-vdW-DF2, optB88-vdW and RPBE. The precursor's carbon has no sink in the model's main runs, so any that stays shuts the face, and limits the growth by assumption. A lack of deposition by the precursor alone, or a window's upper end, is therefore no sign that it's stable. In the other limit, if its carbon can also become graphite with no barrier, which may be too easy, the precursor alone first goes on depositing at 325 °C in rev-vdW-DF2. Only bare C atoms and chains become graphite, so any other fragments can jam the face, and delay that by over 100 K.", "r²SCAN+rVV10": 348.0}, {"member": "Ru(CH2CHCHCH2)(PhEt)", "note": "No temperature can be given in rev-vdW-DF2, r²SCAN+rVV10, optB88-vdW and RPBE. As the precursor lands, a ligand already lets go of much of its hold on the metal, so its binding includes that, and its first barriers aren't those of the whole molecule. Whether a search finds such a form is partly chance, and can make similar precursors' binding differ by over 2 eV. The precursor's carbon has no sink in the model's main runs, so any that stays shuts the face, and limits the growth by assumption. A lack of deposition by the precursor alone, or a window's upper end, is therefore no sign that it's stable. In the other limit, if its carbon can also become graphite with no barrier, which may be too easy, the precursor alone first goes on depositing at 400 °C in rev-vdW-DF2. Only bare C atoms and chains become graphite, so any other fragments can jam the face, and delay that by over 100 K."}, {"member": "Ru(EtCp)(dmpd)", "note": "No temperature can be given in rev-vdW-DF2, r²SCAN+rVV10, optB88-vdW and RPBE. The precursor's carbon has no sink in the model's main runs, so any that stays shuts the face, and limits the growth by assumption. A lack of deposition by the precursor alone, or a window's upper end, is therefore no sign that it's stable. In the other limit, if its carbon can also become graphite with no barrier, which may be too easy, the precursor alone first goes on depositing at 300 °C in rev-vdW-DF2. Only bare C atoms and chains become graphite, so any other fragments can jam the face, and delay that by over 100 K."}, {"member": "Ru(EtCp)2", "note": "No temperature can be given in rev-vdW-DF2, r²SCAN+rVV10, optB88-vdW and RPBE. The precursor's carbon has no sink in the model's main runs, so any that stays shuts the face, and limits the growth by assumption. A lack of deposition by the precursor alone, or a window's upper end, is therefore no sign that it's stable. In the other limit, if its carbon can also become graphite with no barrier, which may be too easy, the precursor alone first goes on depositing at 325 °C in rev-vdW-DF2. Only bare C atoms and chains become graphite, so any other fragments can jam the face, and delay that by over 100 K."}, {"member": "Ru(Me-amd)2(CO)2", "note": "No temperature can be given in rev-vdW-DF2, r²SCAN+rVV10, optB88-vdW and RPBE. As the precursor lands, a ligand already lets go of much of its hold on the metal, so its binding includes that, and its first barriers aren't those of the whole molecule. Whether a search finds such a form is partly chance, and can make similar precursors' binding differ by over 2 eV. The precursor's carbon has no sink in the model's main runs, so any that stays shuts the face, and limits the growth by assumption. A lack of deposition by the precursor alone, or a window's upper end, is therefore no sign that it's stable. In the other limit, if its carbon can also become graphite with no barrier, which may be too easy, the precursor alone first goes on depositing at 125 °C in rev-vdW-DF2. Only bare C atoms and chains become graphite, so any other fragments can jam the face, and delay that by over 100 K."}, {"member": "Ru(PhEt)(chd)", "note": "No temperature can be given in rev-vdW-DF2, r²SCAN+rVV10, optB88-vdW and RPBE. The precursor's carbon has no sink in the model's main runs, so any that stays shuts the face, and limits the growth by assumption. A lack of deposition by the precursor alone, or a window's upper end, is therefore no sign that it's stable. In the other limit, if its carbon can also become graphite with no barrier, which may be too easy, the precursor alone first goes on depositing at 350 °C in rev-vdW-DF2. Only bare C atoms and chains become graphite, so any other fragments can jam the face, and delay that by over 100 K."}, {"member": "Ru(acac)2(CO)2", "note": "No temperature can be given in rev-vdW-DF2, r²SCAN+rVV10, optB88-vdW and RPBE. As the precursor lands, a ligand already lets go of much of its hold on the metal, so its binding includes that, and its first barriers aren't those of the whole molecule. Whether a search finds such a form is partly chance, and can make similar precursors' binding differ by over 2 eV. The precursor's carbon has no sink in the model's main runs, so any that stays shuts the face, and limits the growth by assumption. A lack of deposition by the precursor alone, or a window's upper end, is therefore no sign that it's stable. In the other limit, if its carbon can also become graphite with no barrier, which may be too easy, the precursor alone first goes on depositing at 150 °C in rev-vdW-DF2. Only bare C atoms and chains become graphite, so any other fragments can jam the face, and delay that by over 100 K."}, {"member": "Ru(acac)3", "note": "No temperature can be given in rev-vdW-DF2, r²SCAN+rVV10, optB88-vdW and RPBE. As the precursor lands, a ligand already lets go of much of its hold on the metal, so its binding includes that, and its first barriers aren't those of the whole molecule. Whether a search finds such a form is partly chance, and can make similar precursors' binding differ by over 2 eV. The precursor's carbon has no sink in the model's main runs, so any that stays shuts the face, and limits the growth by assumption. A lack of deposition by the precursor alone, or a window's upper end, is therefore no sign that it's stable. In the other limit, if its carbon can also become graphite with no barrier, which may be too easy, the precursor alone first goes on depositing at 175 °C in rev-vdW-DF2. Only bare C atoms and chains become graphite, so any other fragments can jam the face, and delay that by over 100 K."}, {"member": "Ru(chd)(CO)3", "note": "Perhaps lower in RPBE. As the precursor lands, a ligand already lets go of much of its hold on the metal, so its binding includes that, and its first barriers aren't those of the whole molecule. Whether a search finds such a form is partly chance, and can make similar precursors' binding differ by over 2 eV. The precursor's carbon has no sink in the model's main runs, so any that stays shuts the face, and limits the growth by assumption. A lack of deposition by the precursor alone, or a window's upper end, is therefore no sign that it's stable. In the other limit, if its carbon can also become graphite with no barrier, which may be too easy, the precursor alone first goes on depositing at 75 °C in rev-vdW-DF2. Only bare C atoms and chains become graphite, so any other fragments can jam the face, and delay that by over 100 K.", "rev-vdW-DF2": 348.0, "r²SCAN+rVV10": 373.0, "optB88-vdW": 348.0, "RPBE": 323.0}, {"member": "Ru(cymene)(chd)", "note": "No temperature can be given in rev-vdW-DF2, r²SCAN+rVV10, optB88-vdW and RPBE. The precursor's carbon has no sink in the model's main runs, so any that stays shuts the face, and limits the growth by assumption. A lack of deposition by the precursor alone, or a window's upper end, is therefore no sign that it's stable. In the other limit, if its carbon can also become graphite with no barrier, which may be too easy, the precursor alone first goes on depositing at 300 °C in rev-vdW-DF2. Only bare C atoms and chains become graphite, so any other fragments can jam the face, and delay that by over 100 K."}, {"member": "Ru(dmbd)(CO)3", "note": "No temperature can be given in rev-vdW-DF2, r²SCAN+rVV10, optB88-vdW and RPBE. As the precursor lands, a ligand already lets go of much of its hold on the metal, so its binding includes that, and its first barriers aren't those of the whole molecule. Whether a search finds such a form is partly chance, and can make similar precursors' binding differ by over 2 eV. The precursor's carbon has no sink in the model's main runs, so any that stays shuts the face, and limits the growth by assumption. A lack of deposition by the precursor alone, or a window's upper end, is therefore no sign that it's stable. In the other limit, if its carbon can also become graphite with no barrier, which may be too easy, the precursor alone first goes on depositing at 275 °C in rev-vdW-DF2. Only bare C atoms and chains become graphite, so any other fragments can jam the face, and delay that by over 100 K."}, {"member": "Ru(dmpd)2", "note": "No temperature can be given in rev-vdW-DF2, r²SCAN+rVV10, optB88-vdW and RPBE. The precursor's carbon has no sink in the model's main runs, so any that stays shuts the face, and limits the growth by assumption. A lack of deposition by the precursor alone, or a window's upper end, is therefore no sign that it's stable. In the other limit, if its carbon can also become graphite with no barrier, which may be too easy, the precursor alone first goes on depositing at 125 °C in rev-vdW-DF2. Only bare C atoms and chains become graphite, so any other fragments can jam the face, and delay that by over 100 K."}, {"member": "Ru(tmm)(CO)3", "note": "No temperature can be given in rev-vdW-DF2, r²SCAN+rVV10, optB88-vdW and RPBE. The precursor's carbon has no sink in the model's main runs, so any that stays shuts the face, and limits the growth by assumption. A lack of deposition by the precursor alone, or a window's upper end, is therefore no sign that it's stable. In the other limit, if its carbon can also become graphite with no barrier, which may be too easy, the precursor alone first goes on depositing at 275 °C in rev-vdW-DF2. Only bare C atoms and chains become graphite, so any other fragments can jam the face, and delay that by over 100 K."}, {"member": "RuCp2", "note": "No temperature can be given in rev-vdW-DF2, r²SCAN+rVV10, optB88-vdW and RPBE. The precursor's carbon has no sink in the model's main runs, so any that stays shuts the face, and limits the growth by assumption. A lack of deposition by the precursor alone, or a window's upper end, is therefore no sign that it's stable. In the other limit, if its carbon can also become graphite with no barrier, which may be too easy, the precursor alone first goes on depositing at 325 °C in rev-vdW-DF2. Only bare C atoms and chains become graphite, so any other fragments can jam the face, and delay that by over 100 K."}, {"member": "RuO4", "note": "None up to 923 K in RPBE. In RPBE it may lie at a temperature above 673 K whose equations couldn't be integrated. RuO3 leaves as fast as its vapour pressure in the model allows at 425 to 650 °C in rev-vdW-DF2; 625 to 650 °C in r²SCAN+rVV10; 450 to 650 °C in optB88-vdW. That rate is an upper bound, and the pressure can be several powers of ten off, so any etching, onset or end of growth there is unsure. In rev-vdW-DF2 at 50 to 125 °C the cycles leave over 1.5 units of adsorbed oxide on each nm². It's crowded by its footprint, a rough rule on which the growth can depend strongly.", "rev-vdW-DF2": 673.0, "r²SCAN+rVV10": 698.0, "optB88-vdW": 673.0}], "agreement": {"margin": 25.0, "all methods but RPBE": {"on_each_member's_sign": {"agree": 2, "disagree": 0}, "on_each_pair's_order": {"agree": 1, "disagree": 0}}, "all methods": {"on_each_member's_sign": {"agree": 2, "disagree": 0}, "on_each_pair's_order": {"agree": 1, "disagree": 0}}, "rev-vdW-DF2 against r²SCAN+rVV10": {"on_each_member's_sign": {"agree": 2, "disagree": 0}, "on_each_pair's_order": {"agree": 1, "disagree": 0}, "mean_difference": -25.0, "mean_absolute_difference_as_percent_of_the_mean_size": 4.7, "mean_absolute_difference_in_changes_between_members_as_percent_of_their_mean_size": 0.0}, "optB88-vdW against r²SCAN+rVV10": {"on_each_member's_sign": {"agree": 2, "disagree": 0}, "on_each_pair's_order": {"agree": 1, "disagree": 0}, "mean_difference": -25.0, "mean_absolute_difference_as_percent_of_the_mean_size": 4.7, "mean_absolute_difference_in_changes_between_members_as_percent_of_their_mean_size": 0.0}}}, {"quantity": "the lowest temperature at which one dose of the precursor by itself leaves a C atom a nm² in broken ligands, in K", "methods_and_checks": ["Our own mean-field simulations of thermal ALD on one face of the film, every 25 °C from 50 to 650 °C, with rate constants from plane-wave DFT: rev-vdW-DF2's structures and vibrations, and each functional's single points. Doses are 10 Pa of the precursor for 2 s and 100 Pa of each co-reactant for 10 s. optB88-vdW is close kin to rev-vdW-DF2, and RPBE has no dispersion, which can give a molecule a false barrier to landing. The model has only the film's own surface and buries free carbon only where a quantity says so, so it can miss the decomposition that ends a real window. It assumes that by-products never return, so that an uphill cycle can run, that a dose of Si or B limits itself, and that just one layer of a compound film can react in a cycle, and mixes freely. It also assumes that H and a co-reactant's own species don't crowd the precursor's, though in DFT's layers they do. Many windows rest on that, so a note gives rev-vdW-DF2's value with shared crowding where it differs. Each cycle has its own list of steps, whose choice can change a carbon-bearing precursor's growth hundreds of times, and decide whether there is any. A full layer can jam, since a step's products need their whole size in it, which can give a false lack of growth. Growth can be very sensitive to those sizes: making one residue 7% smaller cut one cycle's a hundredfold, and giving fragments that differ only in H their own sizes, in place of one, moved some onsets by over 200 K, in several functionals alike. Growth counts as the film's where it's near its composition, the precursor doesn't go on depositing with its residues, and no one foreign solid stays favoured, with over one atom a nm² of its foreign elements on the face, through all the doses (in unlimited growth, the precursor's) of the last cycle, or of most of the last ones where they swing. One usually is after some dose, so a real film may be impure. Growth doesn't count as self-limited where a longer dose of the precursor, or of a co-reactant with Al or Zn, was found to raise the deposit steeply, to several layers. All four functionals put every checked deposition from a halide, a carbonyl or RuO4 too far uphill, by about half of its enthalpy's mean size, so a lack of growth, or etching, may be false even where they agree. This model missed our pass mark against published processes (70% of each outcome right, and temperatures within 50 K, better than guessing their median and 75% in order). So did an earlier version, whose cases guided its changes. It ran at its own doses, on flat faces, and is fitted to no case, but wasn't built blind to any. Growth counted, self-limited or not, at any temperature that the paper tried, unless one foreign solid stayed favoured. The figures are rev-vdW-DF2's. Its new cases are too few for a pass. Of 6 processes that grew the metal, it grew it in 3, but all of those are just old cases with one more dose. In 6 that grew an oxide or a nitride, it grew no metal, but nothing else either. For 7 precursors, its temperatures of decomposition were a mean 219 K from the published ones (42% of the absolute temperature; +162 K with its sign), or 120 K (23%; +40 K) if their carbon can become graphite, against 85 K for guessing their median. Many of the published ones are only upper bounds, and one is disputed. On the old cases, which are no test of the changes, it grew the metal in 19 of the 24 that did (RPBE in 4, and rev-vdW-DF2 in 2 if every adsorbate crowds every other), and wrongly in 3 of the 11 that didn't. It was off by 78 K (16%; +58 K) in 18 lowest reported temperatures of growth, against 47 K for guessing, and by 267 K (50%; +255 K) in 8 of decomposition, or 126 K (24%; +37 K) with graphite, against 86 K. Temperatures outside 50 to 650 °C count as those ends, and without graphite 9 of the 15 precursors didn't decompose below 650 °C. Most of the processes that grew the metal burn the ligands of Ru, Rh or Ir, and none confirms the model's growth from a chloride, or of a silicide or an aluminide. The model also missed our pass mark on published processes for Co, Cu, Ni, Pt, W and four nitrides, with no silicide or aluminide among them. They were listed beforehand, but the model was then changed after runs on closely related cycles, and a few weren't calculated. In rev-vdW-DF2 it grew the metal in 13 of 15 that did (7 if every adsorbate crowds every other, and 4 in RPBE), though two of those were only a Cu precursor's own decomposition. The count stayed at 13 until more of nitrogen's steps were added, which made it 14, but that came after these results had been seen, so the gain is no test. It grew the metal in just 2 of 12 more that had been set aside as poorer tests. It grew a conducting nitride in 2 of 10 that did, and only from 450 °C. Of 28 that gave an oxide, another nitride or nothing, it wrongly grew the conductor in 11 (4 with that crowding), and nothing in 14. With O₂ or O₃ as the only co-reactant, all 12 processes of Co, Cu, Ni and W really gave oxides, but it gave the metal in 7. It was off by a mean 122 K (23% of the absolute temperature; +89 K with its sign) in 11 lowest reported temperatures of growth, most of all on the nitrides, against 79 K for guessing their median. In 11 temperatures of decomposition, many only bounds and none on Cu or Ni, it was off by 264 K (51%; +264 K), or 135 K (26%; +84 K) with graphite, against 66 K. Those figures count as 650 °C the 2 that didn't grow below that, and the 7 that didn't decompose (1 with graphite)."], "members": [{"member": "Ru(C2H5)Cp(CO)2", "note": "Perhaps lower in rev-vdW-DF2, r²SCAN+rVV10, optB88-vdW and RPBE. The precursor's carbon has no sink in the model's main runs, so any that stays shuts the face, and limits the growth by assumption. A lack of deposition by the precursor alone, or a window's upper end, is therefore no sign that it's stable. In the other limit, if its carbon can also become graphite with no barrier, which may be too easy, the precursor alone first goes on depositing at 325 °C in rev-vdW-DF2. Only bare C atoms and chains become graphite, so any other fragments can jam the face, and delay that by over 100 K.", "rev-vdW-DF2": 323.0, "r²SCAN+rVV10": 323.0, "optB88-vdW": 323.0, "RPBE": 323.0}, {"member": "Ru(C6H6)(chd)", "note": "None up to 923 K in RPBE. Perhaps lower in rev-vdW-DF2, r²SCAN+rVV10 and optB88-vdW. The precursor's carbon has no sink in the model's main runs, so any that stays shuts the face, and limits the growth by assumption. A lack of deposition by the precursor alone, or a window's upper end, is therefore no sign that it's stable. In the other limit, if its carbon can also become graphite with no barrier, which may be too easy, the precursor alone first goes on depositing at 325 °C in rev-vdW-DF2. Only bare C atoms and chains become graphite, so any other fragments can jam the face, and delay that by over 100 K.", "rev-vdW-DF2": 323.0, "r²SCAN+rVV10": 323.0, "optB88-vdW": 323.0}, {"member": "Ru(CH2CHCHCH2)(PhEt)", "note": "Perhaps lower in rev-vdW-DF2, r²SCAN+rVV10, optB88-vdW and RPBE. As the precursor lands, a ligand already lets go of much of its hold on the metal, so its binding includes that, and its first barriers aren't those of the whole molecule. Whether a search finds such a form is partly chance, and can make similar precursors' binding differ by over 2 eV. The precursor's carbon has no sink in the model's main runs, so any that stays shuts the face, and limits the growth by assumption. A lack of deposition by the precursor alone, or a window's upper end, is therefore no sign that it's stable. In the other limit, if its carbon can also become graphite with no barrier, which may be too easy, the precursor alone first goes on depositing at 400 °C in rev-vdW-DF2. Only bare C atoms and chains become graphite, so any other fragments can jam the face, and delay that by over 100 K.", "rev-vdW-DF2": 323.0, "r²SCAN+rVV10": 323.0, "optB88-vdW": 323.0, "RPBE": 323.0}, {"member": "Ru(EtCp)(dmpd)", "note": "None up to 923 K in RPBE. Perhaps lower in rev-vdW-DF2, r²SCAN+rVV10 and optB88-vdW. The precursor's carbon has no sink in the model's main runs, so any that stays shuts the face, and limits the growth by assumption. A lack of deposition by the precursor alone, or a window's upper end, is therefore no sign that it's stable. In the other limit, if its carbon can also become graphite with no barrier, which may be too easy, the precursor alone first goes on depositing at 300 °C in rev-vdW-DF2. Only bare C atoms and chains become graphite, so any other fragments can jam the face, and delay that by over 100 K.", "rev-vdW-DF2": 323.0, "r²SCAN+rVV10": 323.0, "optB88-vdW": 323.0}, {"member": "Ru(EtCp)2", "note": "None up to 923 K in RPBE. Perhaps lower in rev-vdW-DF2, r²SCAN+rVV10 and optB88-vdW. The precursor's carbon has no sink in the model's main runs, so any that stays shuts the face, and limits the growth by assumption. A lack of deposition by the precursor alone, or a window's upper end, is therefore no sign that it's stable. In the other limit, if its carbon can also become graphite with no barrier, which may be too easy, the precursor alone first goes on depositing at 325 °C in rev-vdW-DF2. Only bare C atoms and chains become graphite, so any other fragments can jam the face, and delay that by over 100 K.", "rev-vdW-DF2": 323.0, "r²SCAN+rVV10": 323.0, "optB88-vdW": 323.0}, {"member": "Ru(Me-amd)2(CO)2", "note": "Perhaps lower in rev-vdW-DF2, r²SCAN+rVV10, optB88-vdW and RPBE. As the precursor lands, a ligand already lets go of much of its hold on the metal, so its binding includes that, and its first barriers aren't those of the whole molecule. Whether a search finds such a form is partly chance, and can make similar precursors' binding differ by over 2 eV. The precursor's carbon has no sink in the model's main runs, so any that stays shuts the face, and limits the growth by assumption. A lack of deposition by the precursor alone, or a window's upper end, is therefore no sign that it's stable. In the other limit, if its carbon can also become graphite with no barrier, which may be too easy, the precursor alone first goes on depositing at 125 °C in rev-vdW-DF2. Only bare C atoms and chains become graphite, so any other fragments can jam the face, and delay that by over 100 K.", "rev-vdW-DF2": 323.0, "r²SCAN+rVV10": 323.0, "optB88-vdW": 323.0, "RPBE": 323.0}, {"member": "Ru(PhEt)(chd)", "note": "None up to 923 K in RPBE. Perhaps lower in rev-vdW-DF2, r²SCAN+rVV10 and optB88-vdW. The precursor's carbon has no sink in the model's main runs, so any that stays shuts the face, and limits the growth by assumption. A lack of deposition by the precursor alone, or a window's upper end, is therefore no sign that it's stable. In the other limit, if its carbon can also become graphite with no barrier, which may be too easy, the precursor alone first goes on depositing at 350 °C in rev-vdW-DF2. Only bare C atoms and chains become graphite, so any other fragments can jam the face, and delay that by over 100 K.", "rev-vdW-DF2": 323.0, "r²SCAN+rVV10": 323.0, "optB88-vdW": 323.0}, {"member": "Ru(acac)2(CO)2", "note": "Perhaps lower in rev-vdW-DF2, r²SCAN+rVV10, optB88-vdW and RPBE. As the precursor lands, a ligand already lets go of much of its hold on the metal, so its binding includes that, and its first barriers aren't those of the whole molecule. Whether a search finds such a form is partly chance, and can make similar precursors' binding differ by over 2 eV. The precursor's carbon has no sink in the model's main runs, so any that stays shuts the face, and limits the growth by assumption. A lack of deposition by the precursor alone, or a window's upper end, is therefore no sign that it's stable. In the other limit, if its carbon can also become graphite with no barrier, which may be too easy, the precursor alone first goes on depositing at 150 °C in rev-vdW-DF2. Only bare C atoms and chains become graphite, so any other fragments can jam the face, and delay that by over 100 K.", "rev-vdW-DF2": 323.0, "r²SCAN+rVV10": 323.0, "optB88-vdW": 323.0, "RPBE": 323.0}, {"member": "Ru(acac)3", "note": "Perhaps lower in rev-vdW-DF2, r²SCAN+rVV10, optB88-vdW and RPBE. As the precursor lands, a ligand already lets go of much of its hold on the metal, so its binding includes that, and its first barriers aren't those of the whole molecule. Whether a search finds such a form is partly chance, and can make similar precursors' binding differ by over 2 eV. The precursor's carbon has no sink in the model's main runs, so any that stays shuts the face, and limits the growth by assumption. A lack of deposition by the precursor alone, or a window's upper end, is therefore no sign that it's stable. In the other limit, if its carbon can also become graphite with no barrier, which may be too easy, the precursor alone first goes on depositing at 175 °C in rev-vdW-DF2. Only bare C atoms and chains become graphite, so any other fragments can jam the face, and delay that by over 100 K.", "rev-vdW-DF2": 323.0, "r²SCAN+rVV10": 323.0, "optB88-vdW": 323.0, "RPBE": 323.0}, {"member": "Ru(chd)(CO)3", "note": "As the precursor lands, a ligand already lets go of much of its hold on the metal, so its binding includes that, and its first barriers aren't those of the whole molecule. Whether a search finds such a form is partly chance, and can make similar precursors' binding differ by over 2 eV. The precursor's carbon has no sink in the model's main runs, so any that stays shuts the face, and limits the growth by assumption. A lack of deposition by the precursor alone, or a window's upper end, is therefore no sign that it's stable. In the other limit, if its carbon can also become graphite with no barrier, which may be too easy, the precursor alone first goes on depositing at 75 °C in rev-vdW-DF2. Only bare C atoms and chains become graphite, so any other fragments can jam the face, and delay that by over 100 K.", "RPBE": 548.0}, {"member": "Ru(cymene)(chd)", "note": "None up to 923 K in RPBE. Perhaps lower in rev-vdW-DF2, r²SCAN+rVV10 and optB88-vdW. The precursor's carbon has no sink in the model's main runs, so any that stays shuts the face, and limits the growth by assumption. A lack of deposition by the precursor alone, or a window's upper end, is therefore no sign that it's stable. In the other limit, if its carbon can also become graphite with no barrier, which may be too easy, the precursor alone first goes on depositing at 300 °C in rev-vdW-DF2. Only bare C atoms and chains become graphite, so any other fragments can jam the face, and delay that by over 100 K.", "rev-vdW-DF2": 323.0, "r²SCAN+rVV10": 323.0, "optB88-vdW": 323.0}, {"member": "Ru(dmbd)(CO)3", "note": "Perhaps lower in rev-vdW-DF2, r²SCAN+rVV10, optB88-vdW and RPBE. As the precursor lands, a ligand already lets go of much of its hold on the metal, so its binding includes that, and its first barriers aren't those of the whole molecule. Whether a search finds such a form is partly chance, and can make similar precursors' binding differ by over 2 eV. The precursor's carbon has no sink in the model's main runs, so any that stays shuts the face, and limits the growth by assumption. A lack of deposition by the precursor alone, or a window's upper end, is therefore no sign that it's stable. In the other limit, if its carbon can also become graphite with no barrier, which may be too easy, the precursor alone first goes on depositing at 275 °C in rev-vdW-DF2. Only bare C atoms and chains become graphite, so any other fragments can jam the face, and delay that by over 100 K.", "rev-vdW-DF2": 323.0, "r²SCAN+rVV10": 323.0, "optB88-vdW": 323.0, "RPBE": 323.0}, {"member": "Ru(dmpd)2", "note": "None up to 923 K in RPBE. Perhaps lower in rev-vdW-DF2, r²SCAN+rVV10 and optB88-vdW. The precursor's carbon has no sink in the model's main runs, so any that stays shuts the face, and limits the growth by assumption. A lack of deposition by the precursor alone, or a window's upper end, is therefore no sign that it's stable. In the other limit, if its carbon can also become graphite with no barrier, which may be too easy, the precursor alone first goes on depositing at 125 °C in rev-vdW-DF2. Only bare C atoms and chains become graphite, so any other fragments can jam the face, and delay that by over 100 K.", "rev-vdW-DF2": 323.0, "r²SCAN+rVV10": 323.0, "optB88-vdW": 323.0}, {"member": "Ru(tmm)(CO)3", "note": "Perhaps lower in rev-vdW-DF2, r²SCAN+rVV10, optB88-vdW and RPBE. The precursor's carbon has no sink in the model's main runs, so any that stays shuts the face, and limits the growth by assumption. A lack of deposition by the precursor alone, or a window's upper end, is therefore no sign that it's stable. In the other limit, if its carbon can also become graphite with no barrier, which may be too easy, the precursor alone first goes on depositing at 275 °C in rev-vdW-DF2. Only bare C atoms and chains become graphite, so any other fragments can jam the face, and delay that by over 100 K.", "rev-vdW-DF2": 323.0, "r²SCAN+rVV10": 323.0, "optB88-vdW": 323.0, "RPBE": 323.0}, {"member": "RuCp2", "note": "None up to 923 K in RPBE. Perhaps lower in rev-vdW-DF2, r²SCAN+rVV10 and optB88-vdW. The precursor's carbon has no sink in the model's main runs, so any that stays shuts the face, and limits the growth by assumption. A lack of deposition by the precursor alone, or a window's upper end, is therefore no sign that it's stable. In the other limit, if its carbon can also become graphite with no barrier, which may be too easy, the precursor alone first goes on depositing at 325 °C in rev-vdW-DF2. Only bare C atoms and chains become graphite, so any other fragments can jam the face, and delay that by over 100 K.", "rev-vdW-DF2": 323.0, "r²SCAN+rVV10": 323.0, "optB88-vdW": 323.0}]}, {"quantity": "the lowest temperature at which the precursor by itself goes on depositing if its carbon can also become graphite with no barrier, in K", "methods_and_checks": ["Our own mean-field simulations of thermal ALD on one face of the film, every 25 °C from 50 to 650 °C, with rate constants from plane-wave DFT: rev-vdW-DF2's structures and vibrations, and each functional's single points. Doses are 10 Pa of the precursor for 2 s and 100 Pa of each co-reactant for 10 s. optB88-vdW is close kin to rev-vdW-DF2, and RPBE has no dispersion, which can give a molecule a false barrier to landing. The model has only the film's own surface and buries free carbon only where a quantity says so, so it can miss the decomposition that ends a real window. It assumes that by-products never return, so that an uphill cycle can run, that a dose of Si or B limits itself, and that just one layer of a compound film can react in a cycle, and mixes freely. It also assumes that H and a co-reactant's own species don't crowd the precursor's, though in DFT's layers they do. Many windows rest on that, so a note gives rev-vdW-DF2's value with shared crowding where it differs. Each cycle has its own list of steps, whose choice can change a carbon-bearing precursor's growth hundreds of times, and decide whether there is any. A full layer can jam, since a step's products need their whole size in it, which can give a false lack of growth. Growth can be very sensitive to those sizes: making one residue 7% smaller cut one cycle's a hundredfold, and giving fragments that differ only in H their own sizes, in place of one, moved some onsets by over 200 K, in several functionals alike. Growth counts as the film's where it's near its composition, the precursor doesn't go on depositing with its residues, and no one foreign solid stays favoured, with over one atom a nm² of its foreign elements on the face, through all the doses (in unlimited growth, the precursor's) of the last cycle, or of most of the last ones where they swing. One usually is after some dose, so a real film may be impure. Growth doesn't count as self-limited where a longer dose of the precursor, or of a co-reactant with Al or Zn, was found to raise the deposit steeply, to several layers. All four functionals put every checked deposition from a halide, a carbonyl or RuO4 too far uphill, by about half of its enthalpy's mean size, so a lack of growth, or etching, may be false even where they agree. This model missed our pass mark against published processes (70% of each outcome right, and temperatures within 50 K, better than guessing their median and 75% in order). So did an earlier version, whose cases guided its changes. It ran at its own doses, on flat faces, and is fitted to no case, but wasn't built blind to any. Growth counted, self-limited or not, at any temperature that the paper tried, unless one foreign solid stayed favoured. The figures are rev-vdW-DF2's. Its new cases are too few for a pass. Of 6 processes that grew the metal, it grew it in 3, but all of those are just old cases with one more dose. In 6 that grew an oxide or a nitride, it grew no metal, but nothing else either. For 7 precursors, its temperatures of decomposition were a mean 219 K from the published ones (42% of the absolute temperature; +162 K with its sign), or 120 K (23%; +40 K) if their carbon can become graphite, against 85 K for guessing their median. Many of the published ones are only upper bounds, and one is disputed. On the old cases, which are no test of the changes, it grew the metal in 19 of the 24 that did (RPBE in 4, and rev-vdW-DF2 in 2 if every adsorbate crowds every other), and wrongly in 3 of the 11 that didn't. It was off by 78 K (16%; +58 K) in 18 lowest reported temperatures of growth, against 47 K for guessing, and by 267 K (50%; +255 K) in 8 of decomposition, or 126 K (24%; +37 K) with graphite, against 86 K. Temperatures outside 50 to 650 °C count as those ends, and without graphite 9 of the 15 precursors didn't decompose below 650 °C. Most of the processes that grew the metal burn the ligands of Ru, Rh or Ir, and none confirms the model's growth from a chloride, or of a silicide or an aluminide. The model also missed our pass mark on published processes for Co, Cu, Ni, Pt, W and four nitrides, with no silicide or aluminide among them. They were listed beforehand, but the model was then changed after runs on closely related cycles, and a few weren't calculated. In rev-vdW-DF2 it grew the metal in 13 of 15 that did (7 if every adsorbate crowds every other, and 4 in RPBE), though two of those were only a Cu precursor's own decomposition. The count stayed at 13 until more of nitrogen's steps were added, which made it 14, but that came after these results had been seen, so the gain is no test. It grew the metal in just 2 of 12 more that had been set aside as poorer tests. It grew a conducting nitride in 2 of 10 that did, and only from 450 °C. Of 28 that gave an oxide, another nitride or nothing, it wrongly grew the conductor in 11 (4 with that crowding), and nothing in 14. With O₂ or O₃ as the only co-reactant, all 12 processes of Co, Cu, Ni and W really gave oxides, but it gave the metal in 7. It was off by a mean 122 K (23% of the absolute temperature; +89 K with its sign) in 11 lowest reported temperatures of growth, most of all on the nitrides, against 79 K for guessing their median. In 11 temperatures of decomposition, many only bounds and none on Cu or Ni, it was off by 264 K (51%; +264 K), or 135 K (26%; +84 K) with graphite, against 66 K. Those figures count as 650 °C the 2 that didn't grow below that, and the 7 that didn't decompose (1 with graphite)."], "members": [{"member": "Ru(C2H5)Cp(CO)2", "note": "No temperature can be given in RPBE. The precursor's carbon has no sink in the model's main runs, so any that stays shuts the face, and limits the growth by assumption. A lack of deposition by the precursor alone, or a window's upper end, is therefore no sign that it's stable. In the other limit, if its carbon can also become graphite with no barrier, which may be too easy, the precursor alone first goes on depositing at 325 °C in rev-vdW-DF2. Only bare C atoms and chains become graphite, so any other fragments can jam the face, and delay that by over 100 K."}, {"member": "Ru(C6H6)(chd)", "note": "No temperature can be given in RPBE. The precursor's carbon has no sink in the model's main runs, so any that stays shuts the face, and limits the growth by assumption. A lack of deposition by the precursor alone, or a window's upper end, is therefore no sign that it's stable. In the other limit, if its carbon can also become graphite with no barrier, which may be too easy, the precursor alone first goes on depositing at 325 °C in rev-vdW-DF2. Only bare C atoms and chains become graphite, so any other fragments can jam the face, and delay that by over 100 K.", "r²SCAN+rVV10": 348.0}, {"member": "Ru(CH2CHCHCH2)(PhEt)", "note": "As the precursor lands, a ligand already lets go of much of its hold on the metal, so its binding includes that, and its first barriers aren't those of the whole molecule. Whether a search finds such a form is partly chance, and can make similar precursors' binding differ by over 2 eV. The precursor's carbon has no sink in the model's main runs, so any that stays shuts the face, and limits the growth by assumption. A lack of deposition by the precursor alone, or a window's upper end, is therefore no sign that it's stable. In the other limit, if its carbon can also become graphite with no barrier, which may be too easy, the precursor alone first goes on depositing at 400 °C in rev-vdW-DF2. Only bare C atoms and chains become graphite, so any other fragments can jam the face, and delay that by over 100 K.", "rev-vdW-DF2": 673.0, "r²SCAN+rVV10": 723.0}, {"member": "Ru(EtCp)(dmpd)", "note": "No temperature can be given in RPBE. The precursor's carbon has no sink in the model's main runs, so any that stays shuts the face, and limits the growth by assumption. A lack of deposition by the precursor alone, or a window's upper end, is therefore no sign that it's stable. In the other limit, if its carbon can also become graphite with no barrier, which may be too easy, the precursor alone first goes on depositing at 300 °C in rev-vdW-DF2. Only bare C atoms and chains become graphite, so any other fragments can jam the face, and delay that by over 100 K."}, {"member": "Ru(EtCp)2", "note": "No temperature can be given in RPBE. The precursor's carbon has no sink in the model's main runs, so any that stays shuts the face, and limits the growth by assumption. A lack of deposition by the precursor alone, or a window's upper end, is therefore no sign that it's stable. In the other limit, if its carbon can also become graphite with no barrier, which may be too easy, the precursor alone first goes on depositing at 325 °C in rev-vdW-DF2. Only bare C atoms and chains become graphite, so any other fragments can jam the face, and delay that by over 100 K."}, {"member": "Ru(Me-amd)2(CO)2", "note": "No temperature can be given in RPBE. With shared crowding, 423 K. As the precursor lands, a ligand already lets go of much of its hold on the metal, so its binding includes that, and its first barriers aren't those of the whole molecule. Whether a search finds such a form is partly chance, and can make similar precursors' binding differ by over 2 eV. The precursor's carbon has no sink in the model's main runs, so any that stays shuts the face, and limits the growth by assumption. A lack of deposition by the precursor alone, or a window's upper end, is therefore no sign that it's stable. In the other limit, if its carbon can also become graphite with no barrier, which may be too easy, the precursor alone first goes on depositing at 125 °C in rev-vdW-DF2. Only bare C atoms and chains become graphite, so any other fragments can jam the face, and delay that by over 100 K.", "rev-vdW-DF2": 398.0, "r²SCAN+rVV10": 448.0, "optB88-vdW": 398.0}, {"member": "Ru(PhEt)(chd)", "note": "No temperature can be given in RPBE. The precursor's carbon has no sink in the model's main runs, so any that stays shuts the face, and limits the growth by assumption. A lack of deposition by the precursor alone, or a window's upper end, is therefore no sign that it's stable. In the other limit, if its carbon can also become graphite with no barrier, which may be too easy, the precursor alone first goes on depositing at 350 °C in rev-vdW-DF2. Only bare C atoms and chains become graphite, so any other fragments can jam the face, and delay that by over 100 K.", "r²SCAN+rVV10": 673.0}, {"member": "Ru(acac)2(CO)2", "note": "No temperature can be given in RPBE. With shared crowding, 398 K. As the precursor lands, a ligand already lets go of much of its hold on the metal, so its binding includes that, and its first barriers aren't those of the whole molecule. Whether a search finds such a form is partly chance, and can make similar precursors' binding differ by over 2 eV. The precursor's carbon has no sink in the model's main runs, so any that stays shuts the face, and limits the growth by assumption. A lack of deposition by the precursor alone, or a window's upper end, is therefore no sign that it's stable. In the other limit, if its carbon can also become graphite with no barrier, which may be too easy, the precursor alone first goes on depositing at 150 °C in rev-vdW-DF2. Only bare C atoms and chains become graphite, so any other fragments can jam the face, and delay that by over 100 K.", "rev-vdW-DF2": 423.0, "r²SCAN+rVV10": 448.0, "optB88-vdW": 423.0}, {"member": "Ru(acac)3", "note": "No temperature can be given in RPBE. As the precursor lands, a ligand already lets go of much of its hold on the metal, so its binding includes that, and its first barriers aren't those of the whole molecule. Whether a search finds such a form is partly chance, and can make similar precursors' binding differ by over 2 eV. The precursor's carbon has no sink in the model's main runs, so any that stays shuts the face, and limits the growth by assumption. A lack of deposition by the precursor alone, or a window's upper end, is therefore no sign that it's stable. In the other limit, if its carbon can also become graphite with no barrier, which may be too easy, the precursor alone first goes on depositing at 175 °C in rev-vdW-DF2. Only bare C atoms and chains become graphite, so any other fragments can jam the face, and delay that by over 100 K.", "rev-vdW-DF2": 448.0, "r²SCAN+rVV10": 473.0, "optB88-vdW": 448.0}, {"member": "Ru(chd)(CO)3", "note": "Perhaps lower in RPBE. As the precursor lands, a ligand already lets go of much of its hold on the metal, so its binding includes that, and its first barriers aren't those of the whole molecule. Whether a search finds such a form is partly chance, and can make similar precursors' binding differ by over 2 eV. The precursor's carbon has no sink in the model's main runs, so any that stays shuts the face, and limits the growth by assumption. A lack of deposition by the precursor alone, or a window's upper end, is therefore no sign that it's stable. In the other limit, if its carbon can also become graphite with no barrier, which may be too easy, the precursor alone first goes on depositing at 75 °C in rev-vdW-DF2. Only bare C atoms and chains become graphite, so any other fragments can jam the face, and delay that by over 100 K.", "rev-vdW-DF2": 348.0, "r²SCAN+rVV10": 373.0, "optB88-vdW": 348.0, "RPBE": 323.0}, {"member": "Ru(cymene)(chd)", "note": "No temperature can be given in RPBE. The precursor's carbon has no sink in the model's main runs, so any that stays shuts the face, and limits the growth by assumption. A lack of deposition by the precursor alone, or a window's upper end, is therefore no sign that it's stable. In the other limit, if its carbon can also become graphite with no barrier, which may be too easy, the precursor alone first goes on depositing at 300 °C in rev-vdW-DF2. Only bare C atoms and chains become graphite, so any other fragments can jam the face, and delay that by over 100 K."}, {"member": "Ru(dmbd)(CO)3", "note": "As the precursor lands, a ligand already lets go of much of its hold on the metal, so its binding includes that, and its first barriers aren't those of the whole molecule. Whether a search finds such a form is partly chance, and can make similar precursors' binding differ by over 2 eV. The precursor's carbon has no sink in the model's main runs, so any that stays shuts the face, and limits the growth by assumption. A lack of deposition by the precursor alone, or a window's upper end, is therefore no sign that it's stable. In the other limit, if its carbon can also become graphite with no barrier, which may be too easy, the precursor alone first goes on depositing at 275 °C in rev-vdW-DF2. Only bare C atoms and chains become graphite, so any other fragments can jam the face, and delay that by over 100 K.", "rev-vdW-DF2": 548.0, "r²SCAN+rVV10": 548.0, "RPBE": 473.0}, {"member": "Ru(dmpd)2", "note": "No temperature can be given in RPBE. With shared crowding, 448 K. The precursor's carbon has no sink in the model's main runs, so any that stays shuts the face, and limits the growth by assumption. A lack of deposition by the precursor alone, or a window's upper end, is therefore no sign that it's stable. In the other limit, if its carbon can also become graphite with no barrier, which may be too easy, the precursor alone first goes on depositing at 125 °C in rev-vdW-DF2. Only bare C atoms and chains become graphite, so any other fragments can jam the face, and delay that by over 100 K.", "rev-vdW-DF2": 398.0, "r²SCAN+rVV10": 423.0, "optB88-vdW": 423.0}, {"member": "Ru(tmm)(CO)3", "note": "With shared crowding, 523 K. The precursor's carbon has no sink in the model's main runs, so any that stays shuts the face, and limits the growth by assumption. A lack of deposition by the precursor alone, or a window's upper end, is therefore no sign that it's stable. In the other limit, if its carbon can also become graphite with no barrier, which may be too easy, the precursor alone first goes on depositing at 275 °C in rev-vdW-DF2. Only bare C atoms and chains become graphite, so any other fragments can jam the face, and delay that by over 100 K.", "rev-vdW-DF2": 548.0, "r²SCAN+rVV10": 548.0, "RPBE": 473.0}, {"member": "RuCp2", "note": "No temperature can be given in RPBE. The precursor's carbon has no sink in the model's main runs, so any that stays shuts the face, and limits the growth by assumption. A lack of deposition by the precursor alone, or a window's upper end, is therefore no sign that it's stable. In the other limit, if its carbon can also become graphite with no barrier, which may be too easy, the precursor alone first goes on depositing at 325 °C in rev-vdW-DF2. Only bare C atoms and chains become graphite, so any other fragments can jam the face, and delay that by over 100 K."}]}, {"quantity": "the width of the film's window of self-limited growth up to 400 °C, in K (25 for each temperature in it)", "methods_and_checks": ["Our own mean-field simulations of thermal ALD on one face of the film, every 25 °C from 50 to 650 °C, with rate constants from plane-wave DFT: rev-vdW-DF2's structures and vibrations, and each functional's single points. Doses are 10 Pa of the precursor for 2 s and 100 Pa of each co-reactant for 10 s. optB88-vdW is close kin to rev-vdW-DF2, and RPBE has no dispersion, which can give a molecule a false barrier to landing. The model has only the film's own surface and buries free carbon only where a quantity says so, so it can miss the decomposition that ends a real window. It assumes that by-products never return, so that an uphill cycle can run, that a dose of Si or B limits itself, and that just one layer of a compound film can react in a cycle, and mixes freely. It also assumes that H and a co-reactant's own species don't crowd the precursor's, though in DFT's layers they do. Many windows rest on that, so a note gives rev-vdW-DF2's value with shared crowding where it differs. Each cycle has its own list of steps, whose choice can change a carbon-bearing precursor's growth hundreds of times, and decide whether there is any. A full layer can jam, since a step's products need their whole size in it, which can give a false lack of growth. Growth can be very sensitive to those sizes: making one residue 7% smaller cut one cycle's a hundredfold, and giving fragments that differ only in H their own sizes, in place of one, moved some onsets by over 200 K, in several functionals alike. Growth counts as the film's where it's near its composition, the precursor doesn't go on depositing with its residues, and no one foreign solid stays favoured, with over one atom a nm² of its foreign elements on the face, through all the doses (in unlimited growth, the precursor's) of the last cycle, or of most of the last ones where they swing. One usually is after some dose, so a real film may be impure. Growth doesn't count as self-limited where a longer dose of the precursor, or of a co-reactant with Al or Zn, was found to raise the deposit steeply, to several layers. All four functionals put every checked deposition from a halide, a carbonyl or RuO4 too far uphill, by about half of its enthalpy's mean size, so a lack of growth, or etching, may be false even where they agree. This model missed our pass mark against published processes (70% of each outcome right, and temperatures within 50 K, better than guessing their median and 75% in order). So did an earlier version, whose cases guided its changes. It ran at its own doses, on flat faces, and is fitted to no case, but wasn't built blind to any. Growth counted, self-limited or not, at any temperature that the paper tried, unless one foreign solid stayed favoured. The figures are rev-vdW-DF2's. Its new cases are too few for a pass. Of 6 processes that grew the metal, it grew it in 3, but all of those are just old cases with one more dose. In 6 that grew an oxide or a nitride, it grew no metal, but nothing else either. For 7 precursors, its temperatures of decomposition were a mean 219 K from the published ones (42% of the absolute temperature; +162 K with its sign), or 120 K (23%; +40 K) if their carbon can become graphite, against 85 K for guessing their median. Many of the published ones are only upper bounds, and one is disputed. On the old cases, which are no test of the changes, it grew the metal in 19 of the 24 that did (RPBE in 4, and rev-vdW-DF2 in 2 if every adsorbate crowds every other), and wrongly in 3 of the 11 that didn't. It was off by 78 K (16%; +58 K) in 18 lowest reported temperatures of growth, against 47 K for guessing, and by 267 K (50%; +255 K) in 8 of decomposition, or 126 K (24%; +37 K) with graphite, against 86 K. Temperatures outside 50 to 650 °C count as those ends, and without graphite 9 of the 15 precursors didn't decompose below 650 °C. Most of the processes that grew the metal burn the ligands of Ru, Rh or Ir, and none confirms the model's growth from a chloride, or of a silicide or an aluminide. The model also missed our pass mark on published processes for Co, Cu, Ni, Pt, W and four nitrides, with no silicide or aluminide among them. They were listed beforehand, but the model was then changed after runs on closely related cycles, and a few weren't calculated. In rev-vdW-DF2 it grew the metal in 13 of 15 that did (7 if every adsorbate crowds every other, and 4 in RPBE), though two of those were only a Cu precursor's own decomposition. The count stayed at 13 until more of nitrogen's steps were added, which made it 14, but that came after these results had been seen, so the gain is no test. It grew the metal in just 2 of 12 more that had been set aside as poorer tests. It grew a conducting nitride in 2 of 10 that did, and only from 450 °C. Of 28 that gave an oxide, another nitride or nothing, it wrongly grew the conductor in 11 (4 with that crowding), and nothing in 14. With O₂ or O₃ as the only co-reactant, all 12 processes of Co, Cu, Ni and W really gave oxides, but it gave the metal in 7. It was off by a mean 122 K (23% of the absolute temperature; +89 K with its sign) in 11 lowest reported temperatures of growth, most of all on the nitrides, against 79 K for guessing their median. In 11 temperatures of decomposition, many only bounds and none on Cu or Ni, it was off by 264 K (51%; +264 K), or 135 K (26%; +84 K) with graphite, against 66 K. Those figures count as 650 °C the 2 that didn't grow below that, and the 7 that didn't decompose (1 with graphite)."], "members": [{"member": "Ru(C2H5)Cp(CO)2", "note": "The precursor's carbon has no sink in the model's main runs, so any that stays shuts the face, and limits the growth by assumption. A lack of deposition by the precursor alone, or a window's upper end, is therefore no sign that it's stable. In the other limit, if its carbon can also become graphite with no barrier, which may be too easy, the precursor alone first goes on depositing at 325 °C in rev-vdW-DF2. Only bare C atoms and chains become graphite, so any other fragments can jam the face, and delay that by over 100 K.", "rev-vdW-DF2": 0.0, "r²SCAN+rVV10": 0.0, "optB88-vdW": 0.0, "RPBE": 0.0}, {"member": "Ru(C6H6)(chd)", "note": "With shared crowding, 50 K. The precursor's carbon has no sink in the model's main runs, so any that stays shuts the face, and limits the growth by assumption. A lack of deposition by the precursor alone, or a window's upper end, is therefore no sign that it's stable. In the other limit, if its carbon can also become graphite with no barrier, which may be too easy, the precursor alone first goes on depositing at 325 °C in rev-vdW-DF2. Only bare C atoms and chains become graphite, so any other fragments can jam the face, and delay that by over 100 K. Growth counts as self-limited at 650 °C in rev-vdW-DF2; 575 to 650 °C in r²SCAN+rVV10, though it's unlimited at a lower temperature. Only thresholds tell the two apart, so it may still rise in step with the dose. ", "rev-vdW-DF2": 0.0, "r²SCAN+rVV10": 25.0, "optB88-vdW": 0.0, "RPBE": 0.0}, {"member": "Ru(CH2CHCHCH2)(PhEt)", "note": "As the precursor lands, a ligand already lets go of much of its hold on the metal, so its binding includes that, and its first barriers aren't those of the whole molecule. Whether a search finds such a form is partly chance, and can make similar precursors' binding differ by over 2 eV. The precursor's carbon has no sink in the model's main runs, so any that stays shuts the face, and limits the growth by assumption. A lack of deposition by the precursor alone, or a window's upper end, is therefore no sign that it's stable. In the other limit, if its carbon can also become graphite with no barrier, which may be too easy, the precursor alone first goes on depositing at 400 °C in rev-vdW-DF2. Only bare C atoms and chains become graphite, so any other fragments can jam the face, and delay that by over 100 K.", "rev-vdW-DF2": 0.0, "r²SCAN+rVV10": 0.0, "optB88-vdW": 0.0, "RPBE": 0.0}, {"member": "Ru(EtCp)(dmpd)", "note": "The precursor's carbon has no sink in the model's main runs, so any that stays shuts the face, and limits the growth by assumption. A lack of deposition by the precursor alone, or a window's upper end, is therefore no sign that it's stable. In the other limit, if its carbon can also become graphite with no barrier, which may be too easy, the precursor alone first goes on depositing at 300 °C in rev-vdW-DF2. Only bare C atoms and chains become graphite, so any other fragments can jam the face, and delay that by over 100 K.", "rev-vdW-DF2": 0.0, "r²SCAN+rVV10": 0.0, "optB88-vdW": 0.0, "RPBE": 0.0}, {"member": "Ru(EtCp)2", "note": "The precursor's carbon has no sink in the model's main runs, so any that stays shuts the face, and limits the growth by assumption. A lack of deposition by the precursor alone, or a window's upper end, is therefore no sign that it's stable. In the other limit, if its carbon can also become graphite with no barrier, which may be too easy, the precursor alone first goes on depositing at 325 °C in rev-vdW-DF2. Only bare C atoms and chains become graphite, so any other fragments can jam the face, and delay that by over 100 K.", "rev-vdW-DF2": 0.0, "r²SCAN+rVV10": 0.0, "optB88-vdW": 0.0, "RPBE": 0.0}, {"member": "Ru(Me-amd)2(CO)2", "note": "As the precursor lands, a ligand already lets go of much of its hold on the metal, so its binding includes that, and its first barriers aren't those of the whole molecule. Whether a search finds such a form is partly chance, and can make similar precursors' binding differ by over 2 eV. The precursor's carbon has no sink in the model's main runs, so any that stays shuts the face, and limits the growth by assumption. A lack of deposition by the precursor alone, or a window's upper end, is therefore no sign that it's stable. In the other limit, if its carbon can also become graphite with no barrier, which may be too easy, the precursor alone first goes on depositing at 125 °C in rev-vdW-DF2. Only bare C atoms and chains become graphite, so any other fragments can jam the face, and delay that by over 100 K.", "rev-vdW-DF2": 0.0, "r²SCAN+rVV10": 0.0, "optB88-vdW": 0.0, "RPBE": 0.0}, {"member": "Ru(PhEt)(chd)", "note": "The precursor's carbon has no sink in the model's main runs, so any that stays shuts the face, and limits the growth by assumption. A lack of deposition by the precursor alone, or a window's upper end, is therefore no sign that it's stable. In the other limit, if its carbon can also become graphite with no barrier, which may be too easy, the precursor alone first goes on depositing at 350 °C in rev-vdW-DF2. Only bare C atoms and chains become graphite, so any other fragments can jam the face, and delay that by over 100 K.", "rev-vdW-DF2": 0.0, "r²SCAN+rVV10": 0.0, "optB88-vdW": 0.0, "RPBE": 0.0}, {"member": "Ru(acac)2(CO)2", "note": "As the precursor lands, a ligand already lets go of much of its hold on the metal, so its binding includes that, and its first barriers aren't those of the whole molecule. Whether a search finds such a form is partly chance, and can make similar precursors' binding differ by over 2 eV. The precursor's carbon has no sink in the model's main runs, so any that stays shuts the face, and limits the growth by assumption. A lack of deposition by the precursor alone, or a window's upper end, is therefore no sign that it's stable. In the other limit, if its carbon can also become graphite with no barrier, which may be too easy, the precursor alone first goes on depositing at 150 °C in rev-vdW-DF2. Only bare C atoms and chains become graphite, so any other fragments can jam the face, and delay that by over 100 K.", "rev-vdW-DF2": 0.0, "r²SCAN+rVV10": 0.0, "optB88-vdW": 0.0, "RPBE": 0.0}, {"member": "Ru(acac)3", "note": "As the precursor lands, a ligand already lets go of much of its hold on the metal, so its binding includes that, and its first barriers aren't those of the whole molecule. Whether a search finds such a form is partly chance, and can make similar precursors' binding differ by over 2 eV. The precursor's carbon has no sink in the model's main runs, so any that stays shuts the face, and limits the growth by assumption. A lack of deposition by the precursor alone, or a window's upper end, is therefore no sign that it's stable. In the other limit, if its carbon can also become graphite with no barrier, which may be too easy, the precursor alone first goes on depositing at 175 °C in rev-vdW-DF2. Only bare C atoms and chains become graphite, so any other fragments can jam the face, and delay that by over 100 K.", "rev-vdW-DF2": 0.0, "r²SCAN+rVV10": 0.0, "optB88-vdW": 0.0, "RPBE": 0.0}, {"member": "Ru(chd)(CO)3", "note": "As the precursor lands, a ligand already lets go of much of its hold on the metal, so its binding includes that, and its first barriers aren't those of the whole molecule. Whether a search finds such a form is partly chance, and can make similar precursors' binding differ by over 2 eV. The precursor's carbon has no sink in the model's main runs, so any that stays shuts the face, and limits the growth by assumption. A lack of deposition by the precursor alone, or a window's upper end, is therefore no sign that it's stable. In the other limit, if its carbon can also become graphite with no barrier, which may be too easy, the precursor alone first goes on depositing at 75 °C in rev-vdW-DF2. Only bare C atoms and chains become graphite, so any other fragments can jam the face, and delay that by over 100 K. Growth counts as self-limited at 250 to 275 and 375 to 650 °C in RPBE, though it's unlimited at a lower temperature. Only thresholds tell the two apart, so it may still rise in step with the dose. ", "rev-vdW-DF2": 0.0, "r²SCAN+rVV10": 0.0, "optB88-vdW": 0.0, "RPBE": 50.0}, {"member": "Ru(cymene)(chd)", "note": "The precursor's carbon has no sink in the model's main runs, so any that stays shuts the face, and limits the growth by assumption. A lack of deposition by the precursor alone, or a window's upper end, is therefore no sign that it's stable. In the other limit, if its carbon can also become graphite with no barrier, which may be too easy, the precursor alone first goes on depositing at 300 °C in rev-vdW-DF2. Only bare C atoms and chains become graphite, so any other fragments can jam the face, and delay that by over 100 K.", "rev-vdW-DF2": 0.0, "r²SCAN+rVV10": 0.0, "optB88-vdW": 0.0, "RPBE": 0.0}, {"member": "Ru(dmbd)(CO)3", "note": "As the precursor lands, a ligand already lets go of much of its hold on the metal, so its binding includes that, and its first barriers aren't those of the whole molecule. Whether a search finds such a form is partly chance, and can make similar precursors' binding differ by over 2 eV. The precursor's carbon has no sink in the model's main runs, so any that stays shuts the face, and limits the growth by assumption. A lack of deposition by the precursor alone, or a window's upper end, is therefore no sign that it's stable. In the other limit, if its carbon can also become graphite with no barrier, which may be too easy, the precursor alone first goes on depositing at 275 °C in rev-vdW-DF2. Only bare C atoms and chains become graphite, so any other fragments can jam the face, and delay that by over 100 K.", "rev-vdW-DF2": 0.0, "r²SCAN+rVV10": 0.0, "optB88-vdW": 0.0, "RPBE": 0.0}, {"member": "Ru(dmpd)2", "note": "The precursor's carbon has no sink in the model's main runs, so any that stays shuts the face, and limits the growth by assumption. A lack of deposition by the precursor alone, or a window's upper end, is therefore no sign that it's stable. In the other limit, if its carbon can also become graphite with no barrier, which may be too easy, the precursor alone first goes on depositing at 125 °C in rev-vdW-DF2. Only bare C atoms and chains become graphite, so any other fragments can jam the face, and delay that by over 100 K.", "rev-vdW-DF2": 0.0, "r²SCAN+rVV10": 0.0, "optB88-vdW": 0.0, "RPBE": 0.0}, {"member": "Ru(tmm)(CO)3", "note": "The precursor's carbon has no sink in the model's main runs, so any that stays shuts the face, and limits the growth by assumption. A lack of deposition by the precursor alone, or a window's upper end, is therefore no sign that it's stable. In the other limit, if its carbon can also become graphite with no barrier, which may be too easy, the precursor alone first goes on depositing at 275 °C in rev-vdW-DF2. Only bare C atoms and chains become graphite, so any other fragments can jam the face, and delay that by over 100 K.", "rev-vdW-DF2": 0.0, "r²SCAN+rVV10": 0.0, "optB88-vdW": 0.0, "RPBE": 0.0}, {"member": "RuCp2", "note": "The precursor's carbon has no sink in the model's main runs, so any that stays shuts the face, and limits the growth by assumption. A lack of deposition by the precursor alone, or a window's upper end, is therefore no sign that it's stable. In the other limit, if its carbon can also become graphite with no barrier, which may be too easy, the precursor alone first goes on depositing at 325 °C in rev-vdW-DF2. Only bare C atoms and chains become graphite, so any other fragments can jam the face, and delay that by over 100 K.", "rev-vdW-DF2": 0.0, "r²SCAN+rVV10": 0.0, "optB88-vdW": 0.0, "RPBE": 0.0}, {"member": "RuO4", "note": "With shared crowding, 200 K. At 275 °C rev-vdW-DF2 favours solid RuO2 after RuO4, by 0.45 eV an atom. The model keeps such atoms on top, for another dose to remove, so a real film may be less pure, or that solid. RuO3 leaves as fast as its vapour pressure in the model allows at 425 to 650 °C in rev-vdW-DF2; 625 to 650 °C in r²SCAN+rVV10; 450 to 650 °C in optB88-vdW. That rate is an upper bound, and the pressure can be several powers of ten off, so any etching, onset or end of growth there is unsure. Up to 400 °C the film is etched as RuO3 in only some functionals (350 to 400 °C in RPBE), so that may be their error. At 350 °C that gas's vapour pressure is about 1e-7 Pa in rev-vdW-DF2, 1e-13 Pa in r²SCAN+rVV10, 1e-8 Pa in optB88-vdW and 1e4 Pa in RPBE. In rev-vdW-DF2 at 50 to 125 °C the cycles leave over 1.5 units of adsorbed oxide on each nm². It's crowded by its footprint, a rough rule on which the growth can depend strongly.", "rev-vdW-DF2": 250.0, "r²SCAN+rVV10": 150.0, "optB88-vdW": 275.0, "RPBE": 250.0}], "agreement": {"margin": 25.0, "all methods but RPBE": {"on_each_member's_sign": {"agree": 1, "disagree": 0, "too_close_to_tell": 15}, "on_each_pair's_order": {"agree": 15, "disagree": 0, "too_close_to_tell": 105}}, "all methods": {"on_each_member's_sign": {"agree": 1, "disagree": 0, "too_close_to_tell": 15}, "on_each_pair's_order": {"agree": 15, "disagree": 0, "too_close_to_tell": 105}}, "r²SCAN+rVV10 against rev-vdW-DF2": {"on_each_member's_sign": {"agree": 1, "disagree": 0, "too_close_to_tell": 15}, "on_each_pair's_order": {"agree": 15, "disagree": 0, "too_close_to_tell": 105}, "mean_difference": -4.69, "mean_absolute_difference_as_percent_of_the_mean_size": null, "mean_absolute_difference_in_changes_between_members_as_percent_of_their_mean_size": 50.0}, "optB88-vdW against rev-vdW-DF2": {"on_each_member's_sign": {"agree": 1, "disagree": 0, "too_close_to_tell": 15}, "on_each_pair's_order": {"agree": 15, "disagree": 0, "too_close_to_tell": 105}, "mean_difference": 1.56, "mean_absolute_difference_as_percent_of_the_mean_size": null, "mean_absolute_difference_in_changes_between_members_as_percent_of_their_mean_size": 10.0}, "RPBE against rev-vdW-DF2": {"on_each_member's_sign": {"agree": 1, "disagree": 0, "too_close_to_tell": 15}, "on_each_pair's_order": {"agree": 15, "disagree": 0, "too_close_to_tell": 105}, "mean_difference": 3.12, "mean_absolute_difference_as_percent_of_the_mean_size": null, "mean_absolute_difference_in_changes_between_members_as_percent_of_their_mean_size": 20.0}}}]}